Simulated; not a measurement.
{"material": "amorphous Si₅₇Y₃₃Ta₁₀ oxide", "family": "silicate, aluminate and oxynitride glasses", "design": {"Al": 0, "Mg": 0, "Sr": 0, "La": 0, "Y": 33, "Sc": 0, "Ta": 10, "Ti": 0, "nitrogen": 0}, "nominal_atomic_percent": {"Si": 19.76, "Y": 11.44, "Ta": 3.47, "O": 65.34}, "method": "One small cell of this glass, which a learned potential quenched from the melt. r²SCAN in the DFT code relaxed the atoms without spin, in a cell whose volume the potential had set, and HSE06 was run on the result. A gap lies between a cell's highest filled and lowest empty levels at Γ, so tail and defect states count. The formation energy is from the elements' crystals and O₂ and N₂ molecules, with no correction. The quench is many orders of magnitude faster than any real melt's, and the glass has no hydrogen or pores, so a deposited film may be denser or lighter. This composition may crystallise or unmix when it is really melted.", "check_against_measurements": "None of these values has been checked against measurements.", "atoms_in_the_cell": {"O": 53, "Si": 16, "Ta": 3, "Y": 9}, "shows_crystalline_order": false, "formation_energy_ev_per_atom": -3.212, "r2scan_gap_ev": 4.649, "hse06_gap_ev": 5.842, "relaxation": {"converged": true, "steps": 6, "energy_change_ev": -0.11, "largest_force_left_ev_per_angstrom": 0.04}, "structure_from_the_learned_potential": {"cubic_cell_side_angstrom": 10.461, "positions_angstrom": {"O": [[3.586, 4.656, 1.874], [5.459, 0.363, 9.546], [1.151, 10.23, 8.289], [1.995, 6.129, 0.265], [3.048, 6.198, 7.7], [8.556, 6.837, 7.618], [9.411, 4.549, 5.996], [6.302, 2.828, 10.214], [2.26, 5.116, 4.266], [4.459, 5.687, 9.958], [6.153, 0.89, 1.521], [4.733, 0.014, 4.177], [8.638, 9.033, 1.547], [7.097, 6.403, 5.406], [4.96, 8.144, 5.337], [8.536, 6.948, 10.226], [2.99, 1.509, 8.027], [6.996, 6.317, 2.097], [10.384, 4.719, 0.968], [6.831, 3.681, 5.795], [8.936, 2.777, 10.447], [0.599, 2.249, 1.561], [5.808, 5.952, 7.66], [5.997, 8.441, 10.41], [0.438, 1.78, 4.158], [0.592, 9.915, 0.352], [7.652, 1.759, 8.31], [2.777, 2.677, 3.277], [6.332, 8.759, 2.86], [1.626, 3.576, 9.724], [1.86, 0.283, 2.498], [4.474, 2.378, 5.959], [8.903, 3.209, 2.692], [0.634, 8.036, 3.028], [3.951, 7.16, 1.756], [4.214, 3.902, 8.023], [3.333, 9.247, 10.134], [0.483, 9.695, 4.929], [0.147, 8.025, 8.938], [9.072, 10.203, 8.906], [1.33, 7.393, 5.843], [2.984, 9.83, 6.165], [9.479, 1.226, 6.578], [8.213, 0.371, 3.737], [2.842, 8.584, 3.95], [6.349, 2.05, 4.071], [3.881, 1.841, 0.551], [4.746, 8.661, 8.124], [2.02, 3.185, 6.458], [0.082, 5.555, 8.91], [7.444, 9.948, 6.86], [4.782, 4.277, 4.131], [7.827, 4.304, 8.497]], "Si": [[3.249, 4.221, 3.405], [3.552, 5.894, 0.826], [1.264, 8.336, 4.523], [7.692, 2.947, 9.38], [3.444, 2.78, 7.184], [8.401, 0.524, 7.602], [4.394, 5.485, 8.321], [0.043, 9.628, 9.324], [4.883, 9.318, 9.597], [1.489, 1.796, 2.916], [5.541, 3.072, 4.998], [9.488, 6.814, 8.948], [3.922, 9.326, 4.959], [9.723, 3.274, 1.336], [0.957, 4.937, 10.185], [5.402, 1.554, 0.204]], "Ta": [[6.399, 0.188, 3.205], [7.388, 7.79, 1.066], [7.762, 5.145, 6.724]], "Y": [[2.539, 8.367, 7.785], [1.224, 0.915, 6.283], [2.087, 1.474, 10.031], [6.499, 8.04, 6.929], [1.205, 5.193, 6.17], [2.343, 8.709, 1.621], [5.625, 6.732, 3.681], [10.043, 10.045, 2.787], [8.718, 2.445, 4.682]]}}, "structure_relaxed_by_dft": {"cubic_cell_side_angstrom": 10.461, "positions_angstrom": {"O": [[3.601, 4.611, 1.843], [5.44, 0.386, 9.538], [1.153, 10.215, 8.296], [1.993, 6.099, 0.283], [3.042, 6.178, 7.674], [8.579, 6.811, 7.589], [9.419, 4.536, 5.981], [6.274, 2.85, 10.203], [2.333, 5.168, 4.23], [4.443, 5.706, 9.946], [6.174, 0.893, 1.5], [4.726, 0.036, 4.139], [8.628, 9.0, 1.561], [7.1, 6.394, 5.408], [5.0, 8.18, 5.33], [8.466, 6.956, 10.182], [2.977, 1.507, 8.02], [7.028, 6.336, 2.137], [10.369, 4.718, 0.995], [6.836, 3.686, 5.81], [8.9, 2.784, 0.011], [0.558, 2.251, 1.569], [5.802, 5.956, 7.652], [5.96, 8.463, 10.434], [0.404, 1.785, 4.163], [0.596, 9.885, 0.367], [7.631, 1.751, 8.32], [2.738, 2.685, 3.299], [6.296, 8.765, 2.799], [1.608, 3.57, 9.721], [1.848, 0.297, 2.506], [4.502, 2.355, 5.977], [8.863, 3.248, 2.708], [0.656, 8.039, 3.034], [3.938, 7.131, 1.761], [4.224, 3.889, 8.037], [3.323, 9.29, 10.142], [0.508, 9.706, 4.919], [0.127, 8.016, 8.943], [9.082, 10.213, 8.929], [1.355, 7.409, 5.833], [3.008, 9.839, 6.163], [9.491, 1.224, 6.607], [8.203, 0.345, 3.728], [2.866, 8.597, 3.948], [6.369, 2.034, 4.074], [3.881, 1.862, 0.574], [4.736, 8.664, 8.137], [2.068, 3.205, 6.426], [0.051, 5.538, 8.946], [7.454, 9.944, 6.879], [4.8, 4.251, 4.126], [7.834, 4.291, 8.484]], "Si": [[3.276, 4.209, 3.381], [3.55, 5.871, 0.822], [1.286, 8.352, 4.518], [7.679, 2.952, 9.386], [3.46, 2.77, 7.18], [8.407, 0.521, 7.624], [4.399, 5.478, 8.313], [0.049, 9.613, 9.333], [4.866, 9.338, 9.602], [1.448, 1.806, 2.916], [5.557, 3.058, 5.005], [9.475, 6.8, 8.948], [3.945, 9.348, 4.951], [9.688, 3.288, 1.359], [0.939, 4.918, 10.207], [5.39, 1.571, 0.198]], "Ta": [[6.4, 0.181, 3.179], [7.364, 7.796, 1.071], [7.793, 5.14, 6.716]], "Y": [[2.549, 8.369, 7.772], [1.208, 0.914, 6.284], [2.096, 1.469, 10.025], [6.507, 8.033, 6.954], [1.293, 5.211, 6.135], [2.362, 8.707, 1.626], [5.648, 6.73, 3.692], [10.044, 10.017, 2.788], [8.687, 2.439, 4.672]]}}, "run_times": ["a learned potential's quench at 7 K/ps in LAMMPS, 4 melts to a run, 4 runs (401 atoms): 2,753 to 4,536 s each on 4 vCPUs (AMD EPYC).", "a learned potential's quench of 6 small cells in LAMMPS (81 atoms): 257 s on 4 vCPUs (AMD EPYC).", "r²SCAN relaxation, 6 runs (80 to 81 atoms): 31 to 97 s each on 16 vCPUs (Intel Xeon).", "r²SCAN single point, 6 runs (80 to 81 atoms): 8 to 16 s each on 16 vCPUs (Intel Xeon).", "HSE06 single point, 6 runs (80 to 81 atoms): 18 to 38 s each on 16 vCPUs (Intel Xeon)."]}